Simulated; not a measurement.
{"formula": "LaO(NO3)", "space_group": "Pcca", "property": "orbital make-up of the electronic states", "method": {"name": "r²SCAN+rVV10, with Löwdin's projections of the states", "program": "our DFT code", "known_error": "In our tests on 61 crystals, our DFT code and VASP agreed within 0.05 eV on a centre and 1 point on a share nine times in ten, but another choice of orbitals often changes a share by 10 to 60% of itself, and typically moves a centre by 0.1 eV, or by 0.3 for an early metal's d and 0.7 for a metal's p."}, "notes": ["Our DFT code projects the states on free atoms' orbitals, made orthogonal by Löwdin's method, and our own script averages over energy, so counts and shares are approximate.", "A shell's centre is the mean energy of the middle 80% of its filled states, over all its element's atoms, and its marks are the means around their 10% and 90% points. Its count includes its share of the bonds, so a formally empty shell has one too.", "What a shell has below the lowest energy that is counted, as in the 2s bands of N, O and F, is left out, so its count can be short.", "Energies are from the valence-band top, and states are counted down to −12 eV. A shell may have gaps between its marks, so its centre is a mean and needn't be a level. Weight in a distant band can pull a mark far out, and the centre too.", "The shares of the highest filled and the lowest empty state are means over any states that are degenerate with them. Those within 0.3 eV can differ, since a flatter band nearby can outweigh that state.", "The rest of the states lies in shells that aren't named, such as most elements' outer s, or in no orbital, as between the atoms. Most metals' empty p shells aren't projected on, so their neighbours' counts and shares take in part of that weight.", "The d shell of La is wide enough to take in part of the neighbours' states, so its weight in the filled states can be too high.", "The f shell of La is empty in the free atom, so its count is mixed in from other states, and its weight in the filled states depends much on the projection.", "r²SCAN puts the empty f levels of La too low, so their share of the lowest empty states can be too high.", "The remaining notes are on the crystal's structure and ground state.", "Only estimates put some other structures of this formula higher, so one may still be lower. They rest partly on a stored DFT result in VASP's r²SCAN+rVV10, shifted by a fit to the scale of our DFT code's r²SCAN+rVV10, and partly on a structure that a learned potential relaxed, and DFT didn't.", "The gap in r²SCAN+rVV10 is typically 20 to 30% too narrow, by our tests."], "structure": {"cell": {"a": 5.818, "b": 9.024, "c": 5.817}, "sites": [["La", "4c", 0, 0.1353, 0.25], ["N", "4c", 0, 0.6287, 0.25], ["O", "4c", 0, 0.4954, 0.25], ["O", "4d", 0.25, 0, 0.0107], ["O", "8f", 0.1303, 0.2965, 0.8835]], "relaxed_in": "r²SCAN+rVV10", "starting_structure": "a guess, made by putting other elements into another crystal's structure, and relaxing or resizing it with learned potentials"}, "values": {"filled_shells": {"La 5d": {"electrons_per_atom": 1.1, "centre_eV": -2.12, "lower_mark_eV": -6.8, "upper_mark_eV": -0.8}, "La 4f": {"electrons_per_atom": 0.2, "centre_eV": -1.09, "lower_mark_eV": -3.4, "upper_mark_eV": -0.2}, "N 2p": {"electrons_per_atom": 1.8, "centre_eV": -8.16, "lower_mark_eV": -8.6, "upper_mark_eV": -7.6}, "O 2p": {"electrons_per_atom": 4.5, "centre_eV": -2.67, "lower_mark_eV": -8.2, "upper_mark_eV": -0.4}}, "shares_within_0.3_eV_of_the_valence_band_top_percent": {"O 2p": 91, "La 4f": 3, "La 5d": 3, "the rest": 3}, "shares_within_0.3_eV_of_the_conduction_band_bottom_percent": {"O 2p": 51, "N 2p": 39, "La 5d": 5, "La 4f": 3, "the rest": 3}, "shares_of_the_highest_filled_state_percent": {"O 2p": 94, "La 5d": 2, "La 4f": 2, "the rest": 2}, "shares_of_the_lowest_empty_state_percent": {"O 2p": 49, "N 2p": 39, "La 5d": 6, "La 4f": 2, "the rest": 3}}, "ground_state": {"method": "r²SCAN+rVV10", "program": "our DFT code", "energy_above_hull_meV_per_atom": 0, "magnetic_order": "none"}, "run_times": {"this_property": ["Our DFT code, r²SCAN+rVV10 single point with density of states (24 atoms, 75 k-points, 600-point k-mesh for the density of states): 37 s on 16 vCPUs (AMD EPYC)."]}}